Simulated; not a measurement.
{"formula": "Sc8CuSe3", "space_group": "Pm", "property": "orbital make-up of the electronic states", "method": {"name": "r²SCAN, with Löwdin's projections of the states", "program": "our DFT code", "known_error": "In our tests on 61 crystals, our DFT code and VASP agreed within 0.05 eV on a centre and 1 point on a share nine times in ten, but another choice of orbitals often changes a share by 10 to 60% of itself, and typically moves a centre by 0.1 eV, or by 0.3 for an early metal's d and 0.7 for a metal's p."}, "notes": ["Our DFT code projects the states on free atoms' orbitals, made orthogonal by Löwdin's method, and our own script averages over energy, so counts and shares are approximate.", "A shell's centre is the mean energy of the middle 80% of its filled states, over all its element's atoms, and its marks are the means around their 10% and 90% points. Its count includes its share of the bonds, so a formally empty shell has one too.", "Energies are from the Fermi level, and states are counted down to −12 eV, or −17 for Sc 3d and Se 4p. A shell may have gaps between its marks, so its centre is a mean and needn't be a level. Weight in a distant band can pull a mark far out, and the centre too.", "Densities of states are of both spins, and are converged to about 5%, except beside narrow peaks and in dips. Those at the Fermi level are averaged over about 0.1 eV, so beside a steep edge they take in its tail.", "The rest of the states lies in shells that aren't named, such as most elements' outer s, or in no orbital, as between the atoms. Most metals' empty p shells aren't projected on, so their neighbours' counts and shares take in part of that weight.", "The d shell of Sc is wide enough to take in part of the neighbours' states, so its weight in the filled states and at the Fermi level can be too high.", "These states are calculated without spin–orbit coupling, which would split Se 4p."], "caution": "The crystal's structure or ground state is in some doubt; see the notes after the results.", "values": {"filled_shells": {"Sc 3d": {"electrons_per_atom": 1.9, "centre_eV": -1.5, "lower_mark_eV": -5.3, "upper_mark_eV": -0.2}, "Cu 3d": {"electrons_per_atom": 9.6, "centre_eV": -3.49, "lower_mark_eV": -3.7, "upper_mark_eV": -3.3}, "Se 4p": {"electrons_per_atom": 4.7, "centre_eV": -5.0, "lower_mark_eV": -6.2, "upper_mark_eV": -3.5}}, "states_at_the_fermi_level_per_eV_per_atom": 0.79, "mean_states_per_eV_per_atom_in_ranges_from_the_fermi_level": {"−1.5 to 0 eV": 0.78, "−0.3 to 0 eV": 0.76, "0 to 0.3 eV": 0.87, "0 to 1.5 eV": 0.92}, "shares_at_the_fermi_level_percent": {"Sc 3d": 85, "Cu 3d": 1, "Se 4p": 1, "the rest": 12}, "states_at_the_fermi_level_per_eV_per_atom_of_its_element": {"Sc 3d": 1.01, "Cu 3d": 0.13, "Se 4p": 0.04}}, "structure": {"cell": {"a": 10.334, "b": 3.694, "c": 19.43, "beta": 90.52}, "sites": [["Sc", "1a", 0, 0, 0], ["Sc", "1a", 0.0009, 0, 0.501], ["Sc", "1a", 0.1345, 0, 0.2574], ["Sc", "1a", 0.2708, 0, 0.6044], ["Sc", "1a", 0.3196, 0, 0.4094], ["Sc", "1a", 0.3631, 0, 0.7969], ["Sc", "1a", 0.436, 0, 0.1551], ["Sc", "1a", 0.5752, 0, 0.6529], ["Sc", "1a", 0.6269, 0, 0.2938], ["Sc", "1a", 0.6759, 0, 0.9087], ["Sc", "1a", 0.7222, 0, 0.1011], ["Sc", "1a", 0.859, 0, 0.7548], ["Sc", "1b", 0.0623, 0.5, 0.3753], ["Sc", "1b", 0.1214, 0.5, 0.7357], ["Sc", "1b", 0.1785, 0.5, 0.1205], ["Sc", "1b", 0.2201, 0.5, 0.9262], ["Sc", "1b", 0.362, 0.5, 0.2726], ["Sc", "1b", 0.4979, 0.5, 0.5283], ["Sc", "1b", 0.4993, 0.5, 0.0289], ["Sc", "1b", 0.6332, 0.5, 0.7735], ["Sc", "1b", 0.7762, 0.5, 0.4272], ["Sc", "1b", 0.8172, 0.5, 0.6202], ["Sc", "1b", 0.8714, 0.5, 0.235], ["Sc", "1b", 0.9286, 0.5, 0.8738], ["Cu", "1a", 0.1087, 0, 0.8425], ["Cu", "1a", 0.8837, 0, 0.3425], ["Cu", "1b", 0.6147, 0.5, 0.1859], ["Se", "1a", 0.0193, 0, 0.641], ["Se", "1a", 0.287, 0, 0.0297], ["Se", "1a", 0.7116, 0, 0.5288], ["Se", "1a", 0.9805, 0, 0.1397], ["Se", "1b", 0.2125, 0.5, 0.5018], ["Se", "1b", 0.3842, 0.5, 0.6913], ["Se", "1b", 0.4777, 0.5, 0.8883], ["Se", "1b", 0.518, 0.5, 0.3892], ["Se", "1b", 0.7866, 0.5, 0.9986]], "relaxed_in": "r²SCAN", "starting_structure": "a guess, made by putting other elements into another crystal's structure, and relaxing or resizing it with learned potentials"}, "ground_state": {"method": "r²SCAN", "program": "our DFT code", "energy_above_hull_meV_per_atom": 5, "magnetic_order": "ferromagnetic", "kind_of_order_is_decided_in_this_method": false}, "notes_on_the_results": {"notes": ["Within 1.5 eV of the Fermi level the density of states, per eV and atom and averaged over about 0.1 eV, is highest (1.07) at +0.55 eV. Within 1.5 eV of the Fermi level it is lowest (0.45) at the lower end of that range.", "The remaining notes are on the crystal's structure and ground state.", "The magnetic order is undecided, since the lowest states are too close to rank with confidence. DFT often gives a metal weak moments that the real one lacks, so this one's may not be real."]}, "run_times": {"this_property": ["Our DFT code, r²SCAN single point with density of states, 2 runs (36 atoms, 504-point k-mesh for the density of states, spin-polarised): 79 min (120 k-points) and 2.3 h (270 k-points) on 16 vCPUs (Intel Xeon)."]}}